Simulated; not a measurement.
{"material": "P-1 HfZrO₄(001) [baddeleyite (001)] on R-3m Bi₂GeTe₄(0001)", "family": "junctions of semiconductors and insulators", "design": {"substrate": "Bi2GeTe4", "film": "HfZrO4", "fit": 1}, "method": "One abrupt interface between two stoichiometric slabs in vacuum, at 0 K, with the film strained to the substrate. Indices are on the axes of each space group's standard setting. Each crystal was relaxed beforehand in r²SCAN+rVV10 in VASP. The learned potential PET-MAD ranked its faces and endings, and with D3 chose the arrangement, and but for magnetic metals and some other magnets set the film's thinning and inner displacements and each slab's far face, which DFT holds as they are. r²SCAN+rVV10 in our DFT code (PAW, 480 eV, dipole correction) relaxed up to 6 Å on each side of the interface, and the same atoms of each slab alone, for up to three pairs of endings. The values are those of the pair with the highest work of separation less the cost of its two cuts, which is the potential's less what the bare slabs gain in DFT. Band edges are those of the unstrained bulk crystals in HSE06, plus any spin–orbit shift, lined up by the atoms' potentials in each slab's middle, and followed to the interface along any field there. The spin–orbit shifts of Bi₂GeTe₄ are HSE06's own, on that build. They're how far the whole zone's edges move, against the mean potential, when the coupling is turned on. The spin–orbit shifts of HfZrO₄ are from r²SCAN in VASP. For HfZrO₄, VASP's first run ended with a residual of over 0.02 in its density, so the shifts are a second's, which left the kinetic energy's density unmixed.", "check_against_measurements": {"summary": "The valence offsets were compared with published measurements on 103 pairs, whatever face was measured, and the conduction offsets on 40, many of them derived from measured gaps. They were 0.91 and 0.93 eV off (root mean square). Half of the valence offsets were within 0.38 eV, but 19 missed by over 1 eV, and the worst by 3.9 eV. Sorted afterwards, those with a face that is said to be made neutral by a partly filled plane, or with a warning of a field, did no better than predicting no change, and those with a gap of over 6 eV were about 1.2 eV off. The work and the dipole are unchecked. About a fifth of the library was added after this comparison: most of its magnets, ordered alloys and semimetals, every crystal of over 24 atoms, and those with Pr, Nd or a noble gas.", "properties": {"valence offset": {"bar": "missed, with a mean error in a change of 0.92 eV, against a bar of 0.35 and 1.76 for predicting no change", "least_change_taken_as_resolved": "0.95 eV"}, "conduction offset": {"bar": "missed, with a mean error in a change of 0.70 eV, against a bar of 0.35 and 1.42 for predicting no change", "least_change_taken_as_resolved": "0.95 eV"}}}, "known_limit": "Our DFT code often warns that a k-mesh, which is shifted off Γ, lacks the crystal's symmetry. For 107 bulk crystals with that warning, the HSE06 gaps were within 0.1 eV of VASP's. Its effect on the slabs is untested.", "warnings": ["HfZrO₄ is a small ordered cell, which stands for a crystal whose mixed atoms are usually disordered. Its gap and band edges may differ from a random one's by a few tenths of an eV.", "Nothing tests how far the two crystals would react in time, or whether this interface could be grown. Other faces, endings or oxygen contents can give very different values."], "caution": "Some of these results are doubtful; see the notes after them.", "substrate": {"formula": "Bi2GeTe4", "space_group": "R-3m", "lattice_lengths_A": [4.333, 4.333, 42.277], "face": "(0001)", "cells_in_the_ending": 1, "outer_planes_before_relaxing": "Te, Bi at 1.7 Å", "on_the_relaxed_bare_face": "each element's outermost atom lies at a depth of 0.0 Å for Te, 1.7 Å for Bi and 5.5 Å for Ge", "hse06_gap_eV": 0.11, "r2scan_rvv10_gap_without_spin_orbit_coupling_eV": 0.88, "spin_orbit_coupling_included": true, "bare_ionisation_energy_eV": 5.12, "bare_electron_affinity_eV": 5.01}, "film": {"formula": "HfZrO4", "space_group": "P-1", "lattice_lengths_A": [5.118, 5.194, 5.295], "face": "(001)", "cells_in_the_ending": 1, "outer_planes_before_relaxing": "O, ZrO at 0.8 Å, HfO at 1.6 Å, O₂ at 2.5 Å (the cut goes through a plane of O₂, and leaves it partly filled, with O)", "on_the_relaxed_bare_face": "each element's outermost atom lies at a depth of 0.0 Å for O, 0.9 Å for Zr and 1.2 Å for Hf", "note": "The lattice lengths are the unstrained crystal's, and the bare levels the strained film's.", "hse06_gap_eV": 5.37, "r2scan_rvv10_gap_without_spin_orbit_coupling_eV": 4.29, "spin_orbit_coupling_included": true, "bare_ionisation_energy_eV": 8.38, "bare_electron_affinity_eV": 3.01}, "fit": "3 cells of HfZrO₄(001) on 5 of Bi₂GeTe₄(0001), with [110] along [10-10], in 81.3 Å² and 214 atoms; the film is strained by +2.9% and −1.0% in the plane and −0.8% along its normal", "values": {"valence_offset_eV": -2.98, "conduction_offset_eV": 2.28, "work_of_separation_J_per_m2": 0.35, "shortest_distance_across_A": 3.04, "interface_dipole_eV": 0.28, "alignment": "straddling (type I), with the lower conduction edge in Bi₂GeTe₄ and the higher valence edge in Bi₂GeTe₄"}, "standard_errors": {}, "definitions": {"valence_offset_eV": "The film's valence edge less the substrate's.", "conduction_offset_eV": "The film's conduction edge less the substrate's.", "work_of_separation_J_per_m2": "The energy to part the interface into two relaxed slabs, with the film still strained.", "shortest_distance_across_A": "The shortest distance between an atom of the substrate and one of the film.", "interface_dipole_eV": "How far joining raises the film's levels against the substrate's, from where a common vacuum level puts them."}, "search": ["the learned potential PET-MAD, with D3's dispersion, relaxed 32 placings of 2 pairs of endings, and has a work of separation of 0.35 J/m² for this one", "Bi₂GeTe₄ ends, before relaxing and in one cell of its face, in Te, Bi at 1.7 Å", "HfZrO₄ ends, before relaxing and in one cell of its face, in O, ZrO at 0.8 Å, HfO at 1.6 Å, O₂ at 2.5 Å (the cut goes through a plane of O₂, and leaves it partly filled, with O)", "HfZrO₄'s indices are on its ordered cell's axes, and its (001) is the (001) face of its parent baddeleyite"], "other_endings": ["in the same DFT with HfZrO₄ ending in O, HfO at 0.8 Å, ZrO at 1.5 Å, O₂ at 2.5 Å (the cut goes through a plane of O₂, and leaves it partly filled, with O), which ranks 0.36 J/m² behind: valence offset −2.49 eV, conduction offset +2.77 eV, dipole +0.67 eV and work of separation 0.43 J/m², with a bare ionisation energy of 8.27 eV for HfZrO₄ and O–Te nearest across (its joined cell's furthest atom, of O, moved 0.45 Å)"], "bonding": "shortest distance across 3.04 Å (O–Te, the film's atom first); contacts within 1.17 times their covalent radii and 0.7 Å of both atoms' shortest: Zr–Te 1.2 per nm² at 3.57 Å", "structure": {"cell_A": [[0.0, 7.504, 0.0], [-10.831, -3.752, 0.0], [0.0, 0.0, 61.44]], "symbols": "Te Bi Te Ge Te Bi Te Te Bi Te Ge Te Bi Te Te Bi Te Ge Te Bi Te Te Bi Te Ge Te Bi Te Te Bi Te Ge Te Bi Te Te Bi Te Ge Te Bi Te Te Bi Te Ge Te Bi Te Te Bi Te Ge Te Bi Te Te Bi Te Ge Te Bi Te Te Bi Te Ge Te Bi Te O O Zr Hf O O O O Hf Zr O O O O Zr Hf O O O O Hf Zr O O O O Zr Hf O O O O Hf Zr O O O O Zr Hf O O O O Hf Zr O O O O Zr Hf O O O O Hf Zr O O O O Zr Hf O O O O Hf Zr O O O O Zr Hf O O O O Hf Zr O O O O Zr Hf O O O O Hf Zr O O O O Zr Hf O O O O Hf Zr O O O O Zr Hf O O O O Hf Zr O O O O Zr Hf O O O O Hf Zr O O O O Zr Hf O O O O Hf Zr O O", "substrate_atoms": 70, "positions_from_the_learned_potential_A": [[-6.5, 1.25, 6.89], [-10.83, 3.75, 8.63], [-8.66, 2.5, 10.74], [-6.5, 1.25, 12.38], [-10.83, 3.75, 14.03], [-8.67, 2.5, 16.12], [-6.5, 1.25, 17.86], [-6.5, 3.75, 20.99], [-8.67, 2.5, 22.73], [-6.5, 1.25, 24.82], [-8.67, -0.0, 26.47], [-8.66, 2.45, 28.09], [-6.51, 1.25, 30.21], [-8.71, -0.06, 31.88], [-2.16, 1.25, 6.89], [-6.49, 3.75, 8.63], [-4.33, 2.5, 10.74], [-2.17, 1.25, 12.38], [-6.5, 3.75, 14.03], [-4.33, 2.5, 16.12], [-2.17, 1.25, 17.86], [-2.17, 3.75, 20.99], [-4.33, 2.5, 22.73], [-2.17, 1.25, 24.82], [-4.33, -0.0, 26.47], [-4.33, 2.5, 28.14], [-2.17, 1.27, 30.21], [-4.28, 0.06, 31.96], [-4.33, 5.0, 6.89], [-8.66, 0.0, 8.63], [-6.5, -1.25, 10.74], [-4.33, 5.0, 12.38], [-8.67, -0.0, 14.03], [-6.5, -1.25, 16.12], [-4.33, 5.0, 17.86], [-4.33, -0.0, 20.99], [-6.5, -1.25, 22.73], [-4.33, 5.0, 24.82], [-6.5, 3.75, 26.47], [-6.5, -1.2, 28.11], [-4.32, 5.02, 30.28], [-6.52, 3.8, 31.98], [-8.66, -2.5, 6.89], [-2.16, 3.75, 8.63], [-10.83, -1.25, 10.74], [-8.67, -2.5, 12.38], [-2.17, 3.75, 14.03], [-10.83, -1.25, 16.12], [-8.67, -2.5, 17.86], [-8.67, -0.0, 20.99], [-10.83, -1.25, 22.73], [-8.67, -2.5, 24.82], [0.0, 0.0, 26.47], [-10.82, -1.27, 28.06], [-8.68, -2.53, 30.2], [-10.8, 3.69, 31.92], [-10.83, 1.25, 6.89], [-4.33, 0.0, 8.63], [-2.16, 6.26, 10.74], [-10.83, 1.25, 12.38], [-4.33, -0.0, 14.03], [-2.17, 6.25, 16.12], [-10.83, 1.25, 17.86], [-0.0, 7.5, 20.99], [-2.17, 6.25, 22.73], [-10.83, 1.25, 24.82], [-2.17, 3.75, 26.47], [-2.18, 6.26, 28.09], [-10.82, 1.25, 30.15], [-2.18, 3.76, 31.94], [-8.97, -1.9, 54.55], [-1.62, 1.63, 54.21], [-7.21, -1.91, 53.63], [-10.65, -1.97, 53.37], [-7.28, 3.74, 52.93], [-10.32, 3.58, 52.51], [-8.71, -1.79, 51.98], [-0.86, 1.77, 51.45], [-8.48, 3.81, 51.11], [-1.02, -0.15, 50.72], [-6.61, 3.99, 50.36], [-9.98, 3.21, 49.76], [-8.56, -2.14, 49.46], [-1.09, 0.8, 48.77], [-6.67, 5.04, 48.5], [-10.03, -2.69, 48.06], [-10.52, -0.68, 47.82], [-9.73, 2.88, 47.11], [-8.18, -2.42, 46.88], [-0.17, 1.14, 46.17], [-7.88, 3.15, 45.93], [-0.41, 6.68, 45.5], [-9.6, -0.35, 45.22], [-9.35, 2.58, 44.51], [-7.96, 4.74, 44.31], [-0.48, 0.16, 43.59], [-9.68, 0.65, 43.32], [-9.43, 4.17, 42.88], [-9.92, -1.32, 42.64], [-9.13, 2.24, 41.93], [-7.58, 4.44, 41.7], [-10.4, -3.26, 40.99], [-0.06, 2.51, 40.75], [-10.64, 2.28, 40.32], [-9.0, -0.99, 40.04], [-8.75, 1.95, 39.34], [-7.34, 4.11, 39.05], [-10.7, 3.32, 38.45], [-9.07, -0.02, 38.09], [-8.83, 3.5, 37.72], [-9.26, -1.96, 37.38], [-1.38, 1.61, 36.82], [-6.99, 3.76, 36.32], [-10.02, 3.58, 35.89], [-10.27, -1.96, 35.48], [-10.09, 1.74, 35.16], [-8.48, -1.79, 34.63], [-1.09, 1.72, 34.26], [-5.36, 1.86, 54.55], [-8.84, 1.63, 54.21], [-3.59, 1.85, 53.63], [-7.04, 1.79, 53.37], [-3.67, -0.01, 52.93], [-6.71, -0.17, 52.51], [-5.1, 1.96, 51.98], [-8.08, 1.77, 51.45], [-4.87, 0.06, 51.11], [-8.25, -0.15, 50.72], [-3.0, 0.24, 50.36], [-6.36, -0.54, 49.76], [-4.95, 1.61, 49.46], [-8.31, 0.8, 48.77], [-3.06, 1.29, 48.5], [-6.42, 1.06, 48.06], [-6.91, 3.07, 47.82], [-6.12, -0.88, 47.11], [-4.57, 1.33, 46.88], [-7.39, 1.14, 46.17], [-4.27, -0.6, 45.93], [-7.63, -0.83, 45.5], [-5.99, 3.4, 45.22], [-5.74, -1.17, 44.51], [-4.35, 0.99, 44.31], [-7.71, 0.16, 43.59], [-6.07, 4.4, 43.32], [-5.82, 0.42, 42.88], [-6.31, 2.43, 42.64], [-5.52, -1.52, 41.93], [-3.97, 0.69, 41.7], [-6.79, 0.5, 40.99], [-7.28, 2.51, 40.75], [-7.03, -1.47, 40.32], [-5.39, 2.76, 40.04], [-5.14, 5.7, 39.34], [-3.73, 0.35, 39.04], [-7.09, -0.43, 38.44], [-5.46, 3.73, 38.1], [-5.22, -0.26, 37.7], [-5.64, 1.79, 37.38], [-8.6, 1.6, 36.82], [-3.37, 0.0, 36.29], [-6.39, -0.19, 35.85], [-6.66, 1.8, 35.48], [-6.48, -2.05, 35.15], [-4.87, 2.01, 34.63], [-8.31, 1.77, 34.26], [-1.75, 5.61, 54.55], [-5.23, 5.38, 54.21], [-10.82, 1.85, 53.63], [-3.43, 5.54, 53.37], [-0.06, 3.74, 52.93], [-3.1, 3.58, 52.51], [-1.49, 5.72, 51.98], [-4.47, 5.52, 51.45], [-1.26, 3.81, 51.11], [-4.64, 3.6, 50.72], [-10.22, 0.24, 50.36], [-2.75, 3.21, 49.76], [-1.34, 5.37, 49.46], [-4.7, 4.56, 48.77], [-10.28, 1.29, 48.5], [-2.81, 4.81, 48.06], [-3.3, -0.68, 47.82], [-2.51, 2.88, 47.11], [-0.96, 5.08, 46.88], [-3.78, 4.89, 46.17], [-0.66, 3.15, 45.93], [-4.02, 2.92, 45.5], [-2.38, -0.35, 45.22], [-2.13, 2.58, 44.51], [-0.74, 4.74, 44.31], [-4.1, 3.92, 43.59], [-2.46, 0.65, 43.32], [-2.21, 4.17, 42.88], [-2.69, 6.18, 42.64], [-1.91, 2.24, 41.93], [-0.36, 4.44, 41.7], [-3.18, 4.25, 40.99], [-3.67, -1.24, 40.75], [-3.42, 2.28, 40.32], [-1.78, 6.51, 40.04], [-1.53, 1.95, 39.34], [-0.12, 4.11, 39.05], [-3.48, 3.32, 38.44], [-1.84, -0.02, 38.09], [-1.61, 3.5, 37.71], [-2.03, 5.55, 37.37], [-4.99, 5.35, 36.81], [-10.59, 0.01, 36.29], [-2.78, 3.57, 35.88], [-3.04, 5.54, 35.47], [-2.88, 1.73, 35.16], [-1.25, 5.72, 34.6], [-4.69, 5.46, 34.26]], "relaxed_positions_A": [[-6.5, 1.25, 6.89], [-10.83, 3.75, 8.63], [-8.66, 2.5, 10.74], [-6.5, 1.25, 12.38], [-10.83, 3.75, 14.03], [-8.67, 2.5, 16.12], [-6.5, 1.25, 17.86], [-6.5, 3.75, 20.99], [-8.67, 2.5, 22.73], [-6.5, 1.25, 24.82], [-8.67, 0.0, 26.47], [-8.65, 2.47, 28.12], [-6.52, 1.27, 30.21], [-8.72, -0.04, 31.9], [-2.16, 1.25, 6.89], [-6.49, 3.75, 8.63], [-4.33, 2.5, 10.74], [-2.17, 1.25, 12.38], [-6.5, 3.75, 14.03], [-4.33, 2.5, 16.12], [-2.17, 1.25, 17.86], [-2.17, 3.75, 20.99], [-4.33, 2.5, 22.73], [-2.17, 1.25, 24.82], [-4.33, 0.0, 26.47], [-4.34, 2.52, 28.16], [-2.17, 1.28, 30.2], [-4.28, 0.07, 31.97], [-4.33, 5.0, 6.89], [-8.66, 0.0, 8.63], [-6.5, -1.25, 10.74], [-4.33, 5.0, 12.38], [-8.67, 0.0, 14.03], [-6.5, -1.25, 16.12], [-4.33, 5.0, 17.86], [-4.33, 0.0, 20.99], [-6.5, -1.25, 22.73], [-4.33, 5.0, 24.82], [-6.5, 3.75, 26.47], [-6.5, -1.21, 28.13], [-4.33, 5.04, 30.29], [-6.54, 3.81, 32.0], [-8.66, -2.5, 6.89], [-2.16, 3.75, 8.63], [-10.83, -1.25, 10.74], [-8.67, -2.5, 12.38], [-2.17, 3.75, 14.03], [-10.83, -1.25, 16.12], [-8.67, -2.5, 17.86], [-8.67, 0.0, 20.99], [-10.83, -1.25, 22.73], [-8.67, -2.5, 24.82], [0.0, 0.0, 26.47], [-10.83, -1.26, 28.08], [-8.69, -2.51, 30.21], [-10.8, 3.7, 31.92], [-10.83, 1.25, 6.89], [-4.33, 0.0, 8.63], [-2.16, 6.26, 10.74], [-10.83, 1.25, 12.38], [-4.33, 0.0, 14.03], [-2.17, 6.25, 16.12], [-10.83, 1.25, 17.86], [0.0, 7.5, 20.99], [-2.17, 6.25, 22.73], [-10.83, 1.25, 24.82], [-2.17, 3.75, 26.47], [-2.19, 6.26, 28.11], [-10.82, 1.26, 30.16], [-2.18, 3.77, 31.95], [-8.97, -1.89, 54.56], [-1.62, 1.64, 54.22], [-7.2, -1.89, 53.64], [-10.65, -1.96, 53.37], [-7.28, 3.76, 52.93], [-10.32, 3.59, 52.52], [-8.71, -1.78, 51.99], [-0.85, 1.78, 51.45], [-8.48, 3.82, 51.11], [-1.02, -0.14, 50.73], [-6.61, 4.0, 50.37], [-9.97, 3.23, 49.77], [-8.56, -2.13, 49.46], [-1.08, 0.82, 48.78], [-6.67, 5.05, 48.5], [-10.03, -2.68, 48.07], [-10.52, -0.67, 47.83], [-9.73, 2.89, 47.12], [-8.18, -2.41, 46.89], [-0.17, 1.15, 46.18], [-7.88, 3.16, 45.94], [-0.41, 6.69, 45.5], [-9.6, -0.34, 45.23], [-9.35, 2.59, 44.52], [-7.96, 4.75, 44.31], [-0.48, 0.18, 43.6], [-9.68, 0.66, 43.32], [-9.43, 4.18, 42.89], [-9.92, -1.31, 42.65], [-9.13, 2.25, 41.94], [-7.58, 4.45, 41.71], [-10.4, -3.24, 41.0], [-0.06, 2.52, 40.76], [-10.64, 2.3, 40.32], [-9.0, -0.98, 40.05], [-8.75, 1.96, 39.36], [-7.34, 4.12, 39.07], [-10.7, 3.33, 38.46], [-9.07, -0.01, 38.1], [-8.83, 3.52, 37.72], [-9.27, -1.95, 37.41], [-1.39, 1.62, 36.84], [-6.99, 3.77, 36.34], [-10.02, 3.59, 35.9], [-10.27, -1.95, 35.49], [-10.09, 1.75, 35.18], [-8.47, -1.77, 34.67], [-1.08, 1.74, 34.28], [-5.36, 1.87, 54.56], [-8.84, 1.64, 54.22], [-3.59, 1.86, 53.64], [-7.04, 1.8, 53.37], [-3.67, 0.0, 52.93], [-6.71, -0.16, 52.52], [-5.1, 1.98, 51.99], [-8.08, 1.78, 51.45], [-4.87, 0.07, 51.11], [-8.25, -0.14, 50.73], [-3.0, 0.25, 50.37], [-6.36, -0.53, 49.77], [-4.95, 1.63, 49.46], [-8.31, 0.82, 48.78], [-3.06, 1.3, 48.5], [-6.42, 1.07, 48.07], [-6.91, 3.08, 47.83], [-6.12, -0.86, 47.12], [-4.57, 1.34, 46.89], [-7.39, 1.15, 46.18], [-4.27, -0.59, 45.94], [-7.63, -0.82, 45.5], [-5.99, 3.41, 45.23], [-5.74, -1.16, 44.52], [-4.35, 1.0, 44.31], [-7.71, 0.18, 43.6], [-6.07, 4.41, 43.32], [-5.82, 0.43, 42.89], [-6.3, 2.44, 42.65], [-5.52, -1.5, 41.94], [-3.97, 0.7, 41.71], [-6.79, 0.51, 41.0], [-7.28, 2.52, 40.76], [-7.03, -1.46, 40.32], [-5.39, 2.77, 40.05], [-5.14, 5.71, 39.36], [-3.73, 0.37, 39.06], [-7.09, -0.43, 38.45], [-5.46, 3.74, 38.11], [-5.23, -0.24, 37.71], [-5.65, 1.8, 37.4], [-8.6, 1.62, 36.84], [-3.38, 0.01, 36.32], [-6.39, -0.17, 35.85], [-6.65, 1.81, 35.49], [-6.47, -2.05, 35.16], [-4.86, 2.03, 34.67], [-8.3, 1.79, 34.29], [-1.75, 5.62, 54.56], [-5.23, 5.39, 54.22], [-10.82, 1.86, 53.64], [-3.43, 5.55, 53.37], [-0.06, 3.76, 52.93], [-3.1, 3.59, 52.52], [-1.49, 5.73, 51.99], [-4.47, 5.54, 51.45], [-1.26, 3.82, 51.11], [-4.63, 3.61, 50.73], [-10.22, 0.25, 50.37], [-2.75, 3.23, 49.77], [-1.34, 5.38, 49.46], [-4.7, 4.57, 48.78], [-10.28, 1.3, 48.5], [-2.81, 4.82, 48.07], [-3.29, -0.67, 47.83], [-2.51, 2.89, 47.12], [-0.96, 5.1, 46.89], [-3.78, 4.9, 46.18], [-0.66, 3.16, 45.94], [-4.02, 2.94, 45.5], [-2.38, -0.34, 45.23], [-2.13, 2.59, 44.52], [-0.74, 4.75, 44.31], [-4.09, 3.93, 43.6], [-2.46, 0.66, 43.32], [-2.21, 4.18, 42.89], [-2.69, 6.2, 42.65], [-1.91, 2.25, 41.94], [-0.36, 4.45, 41.71], [-3.18, 4.26, 41.0], [-3.67, -1.23, 40.76], [-3.42, 2.3, 40.32], [-1.78, 6.53, 40.05], [-1.53, 1.96, 39.36], [-0.12, 4.12, 39.06], [-3.48, 3.33, 38.45], [-1.84, -0.01, 38.1], [-1.61, 3.52, 37.72], [-2.03, 5.56, 37.4], [-4.99, 5.36, 36.84], [-10.59, 0.02, 36.32], [-2.78, 3.59, 35.89], [-3.04, 5.55, 35.48], [-2.87, 1.74, 35.17], [-1.24, 5.75, 34.65], [-4.68, 5.48, 34.28]], "largest_force_eV_per_A": 0.025}, "notes_on_the_results": {"warnings": ["Spin–orbit coupling may close or invert Bi₂GeTe₄'s gap, so its edges may be out by a few tenths of an eV.", "HfZrO₄'s bare levels, and so the dipole, are those of its partly filled plane, and may be far from a real surface's. So may the line-up, where the crystals hardly bond.", "The comparison with measurements had no search of the whole zone, and took every spin–orbit shift from r²SCAN, so it doesn't test how the edges of Bi₂GeTe₄ are found here."]}, "run_times": ["structure search with the learned potential PET-MAD and D3 (214 atoms): 790 s on 16 vCPUs (AMD EPYC).", "r²SCAN+rVV10 potentials and edges of a bulk crystal in our DFT code, 2 runs (7 to 12 atoms): 6 to 7 s each on 16 vCPUs (AMD EPYC).", "HSE06 band edges of a bulk crystal in our DFT code, 2 runs (7 to 12 atoms): 9 to 14 s each on 16 vCPUs (AMD EPYC).", "r²SCAN+rVV10 relaxation of a slab in our DFT code, 5 runs (70 to 214 atoms): 29 to 1,576 s each on 16 vCPUs (AMD EPYC).", "r²SCAN+rVV10 single point of a slab in our DFT code, 5 runs (70 to 214 atoms): 42 to 621 s each on 16 vCPUs (AMD EPYC, Intel Xeon).", "HSE06 band edges of Bi₂GeTe₄, at listed points and over the zone, in our DFT code (7 atoms): 21 s on 16 vCPUs (Intel Xeon).", "HSE06 band edges of Bi₂GeTe₄ over the zone, without and with spin–orbit coupling, each started from r²SCAN, in our DFT code (7 atoms): 93 s on 16 vCPUs (Intel Xeon).", "HSE06 band edges of HfZrO₄, at listed points and over the zone, in our DFT code (12 atoms): 13 s on 16 vCPUs (AMD EPYC)."]}